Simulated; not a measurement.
{"stack_from_the_bottom_up": "Cu(001) | Cu-terminated CuAl2(001)", "subject": "The electrical resistance and the adhesion of a clean, sharp join of two conductors, as at the floor of a via in a chip's wiring.", "series": ["Sharp joins of Cu and CuAl2 (what changes is their faces or their orientation, and with those the strains of the match)", "Sharp joins with Cu(001) (what changes is the other conductor, and with it the match of the lattices)", "Sharp joins with Cu-terminated CuAl2(001) (what changes is the other conductor, and with it the match of the lattices)"], "method": "A search on learned potentials, and then plane-wave PAW DFT.", "no_result": "In none of 360 trials on learned potentials did the stack keep its crystals whole and unmixed.", "run_times": ["r²SCAN relaxation of a bulk crystal, in the DFT code (1 atoms): 7 s on 8 vCPUs (AMD EPYC).", "r²SCAN relaxation of a bulk crystal, in the DFT code (6 atoms): 31 s on 16 vCPUs (AMD EPYC).", "r²SCAN relaxation of the bulk crystals on their common plane lattice, in the DFT code (6 atoms): 48 s on 16 vCPUs (AMD EPYC).", "search for the stack's forms with the learned potentials PET-MAD-XS and PET-MAD, 2 runs (333 atoms): 1,049 to 1,158 s each on 32 vCPUs (AMD EPYC)."]}